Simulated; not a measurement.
{"series": "Adsorption of compounds of Ru on hydroxylated monoclinic ZrO₂(-111), with 4.5 bridging OH per nm²", "what_changes": "the ligands", "about": "These values are gathered from the members' own records, and the series may have further members that aren't given here. A pair of members is compared in the methods that have both. The methods disagree on it if two put it in opposite orders, each by more than any stated margin, and it's otherwise too close to tell if one is within that margin. Signs are counted likewise. A percentage is null where the mean size is within the margin. Agreement between methods doesn't show that they're right.", "quantities": [{"quantity": "adsorption energy, in eV", "methods_and_checks": ["Plane-wave PAW DFT, with one adsorbate in a periodic slab's cell. A learned potential proposed the poses, r²SCAN+rVV10 relaxed the best, and the other functionals took its lowest structure, which they relaxed again on metals and left as it was elsewhere, so another form may be lower in them. Each value is for the lowest structure found in which the adsorbate stays whole, counted from the clean slab and the free adsorbate, and is negative for binding. A member that reacted in every start, or in effect in its lowest structure, is missing. Reactions weren't searched for and no barrier was calculated, so a member with no remark on a lower product may be only metastable too. Members can also differ in their cell, as each one's coverage shows, and unlike surfaces in their slab's thickness and in how fully they're ended."], "members": [{"member": "RuO4", "note": "0.8 per nm²; O bonded to the surface's Zr at 2.18 Å, hydrogen-bonded, with 1 Zr–O bond of the slab opened; its class is unchecked against measurements", "r²SCAN+rVV10": -1.44, "rev-vdW-DF2": -1.08, "RPBE-D3": -0.71, "HSE06-D3": -1.3, "ωB97M-V": -1.06}, {"member": "RuCp2", "note": "0.8 per nm²; H partly bonded to the surface's Zr at 2.58 Å; its class is unchecked against measurements", "r²SCAN+rVV10": -0.86, "rev-vdW-DF2": -0.69, "RPBE-D3": -0.87, "HSE06-D3": -1.05, "ωB97M-V": -0.93}, {"member": "Ru(chd)(CO)3", "note": "0.8 per nm²; O bonded to the surface's Zr at 2.69 Å, hydrogen-bonded; its class is unchecked against measurements", "r²SCAN+rVV10": -0.87, "rev-vdW-DF2": -0.63, "RPBE-D3": -0.64, "HSE06-D3": -0.96, "ωB97M-V": -0.88}, {"member": "RuCpEt(CO)2", "note": "0.8 per nm²; O bonded to the surface's Zr at 2.59 Å, hydrogen-bonded; its class is unchecked against measurements", "r²SCAN+rVV10": -1.01, "rev-vdW-DF2": -0.75, "RPBE-D3": -0.74, "HSE06-D3": -1.09, "ωB97M-V": -1.0}, {"member": "Ru(dmbd)(CO)3", "note": "0.8 per nm²; H partly bonded to the surface's Zr at 2.51 Å; its class is unchecked against measurements", "r²SCAN+rVV10": -0.95, "rev-vdW-DF2": -0.74, "RPBE-D3": -0.87, "HSE06-D3": -1.12, "ωB97M-V": -1.02}, {"member": "Ru(C6H6)(chd)", "note": "0.8 per nm²; H partly bonded to the surface's Zr at 2.44 Å; its class is unchecked against measurements", "r²SCAN+rVV10": -0.96, "rev-vdW-DF2": -0.76, "RPBE-D3": -0.95, "HSE06-D3": -1.17, "ωB97M-V": -1.06}, {"member": "Ru(EtCp)2", "note": "0.8 per nm²; C bonded to the surface's Zr at 2.89 Å; its class is unchecked against measurements", "r²SCAN+rVV10": -1.06, "rev-vdW-DF2": -0.84, "RPBE-D3": -0.98, "HSE06-D3": -1.24, "ωB97M-V": -1.16}, {"member": "Ru(EtCp)(dmpd)", "note": "0.8 per nm²; H partly bonded to the surface's Zr at 2.57 Å; its class is unchecked against measurements", "r²SCAN+rVV10": -1.04, "rev-vdW-DF2": -0.85, "RPBE-D3": -1.04, "HSE06-D3": -1.26, "ωB97M-V": -1.13}, {"member": "Ru(acac)3", "note": "0.6 per nm²; O bonded to the surface's Zr at 2.33 Å, hydrogen-bonded, with 1 Ru–O bond much stretched, with 1 Zr–O bond of the slab opened; its class is unchecked against measurements; its own record has a doubt", "r²SCAN+rVV10": -1.92, "rev-vdW-DF2": -1.51, "RPBE-D3": -1.79, "HSE06-D3": -2.27, "ωB97M-V": -2.14}], "agreement": {"margin": 0.05, "all methods": {"on_each_member's_sign": {"agree": 9, "disagree": 0}, "on_each_pair's_order": {"agree": 20, "disagree": 7, "too_close_to_tell": 9}}, "rev-vdW-DF2 against r²SCAN+rVV10": {"on_each_member's_sign": {"agree": 9, "disagree": 0}, "on_each_pair's_order": {"agree": 28, "disagree": 0, "too_close_to_tell": 8}, "mean_difference": 0.251, "mean_absolute_difference_as_percent_of_the_mean_size": 22.4, "mean_absolute_difference_in_changes_between_members_as_percent_of_their_mean_size": 25.9}, "RPBE-D3 against r²SCAN+rVV10": {"on_each_member's_sign": {"agree": 9, "disagree": 0}, "on_each_pair's_order": {"agree": 20, "disagree": 7, "too_close_to_tell": 9}, "mean_difference": 0.169, "mean_absolute_difference_as_percent_of_the_mean_size": 15.2, "mean_absolute_difference_in_changes_between_members_as_percent_of_their_mean_size": 68.2}, "HSE06-D3 against r²SCAN+rVV10": {"on_each_member's_sign": {"agree": 9, "disagree": 0}, "on_each_pair's_order": {"agree": 27, "disagree": 0, "too_close_to_tell": 9}, "mean_difference": -0.15, "mean_absolute_difference_as_percent_of_the_mean_size": 16.1, "mean_absolute_difference_in_changes_between_members_as_percent_of_their_mean_size": 42.2}, "ωB97M-V against r²SCAN+rVV10": {"on_each_member's_sign": {"agree": 9, "disagree": 0}, "on_each_pair's_order": {"agree": 25, "disagree": 2, "too_close_to_tell": 9}, "mean_difference": -0.03, "mean_absolute_difference_as_percent_of_the_mean_size": 10.4, "mean_absolute_difference_in_changes_between_members_as_percent_of_their_mean_size": 46.9}}}]}